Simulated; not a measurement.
{"formula": "K2MnH9", "space_group": "P-62m", "property": "effective masses", "method": {"name": "r²SCAN without spin–orbit coupling or phonons, as the bare bands' conductivity masses, averaged over each edge's carriers at 300 K", "program": "The DFT code and BoltzTraP2 26.3.1"}, "notes": ["A carrier's mass is the harmonic mean over directions.", "The distance to the next band is the least at one k-point, among the states within 0.1 eV of the edge.", "A density-of-states mass gives the effective density of states at 300 K, and can lie under the conductivity mass where a band isn't parabolic.", "The remaining notes are on the crystal's structure and ground state.", "The gap in r²SCAN is typically 20 to 30% too narrow, by our tests."], "caution": "Some of these results are doubtful; see the notes after them.", "structure": {"cell": {"a": 9.196, "c": 5.371}, "sites": [["K", "3f", 0.4089, 0, 0], ["K", "3g", 0.7385, 0, 0.5], ["Mn", "1a", 0, 0, 0], ["Mn", "2d", "1/3", "2/3", 0.5], ["H", "3f", 0.8348, 0, 0], ["H", "6i", 0.1203, 0, 0.1981], ["H", "6k", 0.1535, 0.5219, 0.5], ["H", "12l", 0.2307, 0.6922, 0.2952]], "relaxed_in": "r²SCAN", "starting_structure": "a guess, made by putting other elements into another crystal's structure, and relaxing or resizing it with learned potentials"}, "values": {"electron_mass_mₑ": 3.3, "electron_masses_by_direction_mₑ": {"in the ab plane": 5.8, "along c": 1.8}, "electron_density_of_states_mass_mₑ": 7.4, "effective_density_of_conduction_states_at_300_K_per_cm3": 5.1e+20, "conduction_bottom_at": "Γ", "distance_to_the_next_conduction_band_eV": 0.0, "hole_mass_mₑ": 6.3, "hole_masses_by_direction_mₑ": {"in the ab plane": 10, "along c": 3.6}, "hole_density_of_states_mass_mₑ": 5.7, "effective_density_of_valence_states_at_300_K_per_cm3": 3.4e+20, "valence_top_at": "A", "distance_to_the_next_valence_band_eV": 0.0}, "ground_state": {"method": "r²SCAN", "program": "dft", "energy_above_hull_meV_per_atom": 0, "magnetic_order": "none"}, "notes_on_the_results": {"notes": ["The conduction band comes within 0.02 eV of its bottom at A too.", "HSE06 puts a band edge in another valley, so the masses may differ from these."], "on_the_method": {"known_error": "We have no test on bands as narrow as its electrons' and holes', whose masses depend strongly on the functional, and whose real carriers often hop as small polarons."}}, "run_times": {"this_property": ["r²SCAN single point with band energies, 5 runs (36 atoms, 45 k-points): from 19 s (bands at 25 k-points) to 69 s (bands at 320 k-points) on 16 vCPUs (Intel Xeon), summing to 3.8 min.", "BoltzTraP2, band interpolation and Boltzmann transport (36 atoms, 8 bands, 294 irreducible k-points): 4 s on 4 vCPUs (Intel Xeon).", "Together these used 61 vCPU-minutes."]}}